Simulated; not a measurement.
{"series": "Ordered monolayers: R–SO₃H → RSO₃* + ½ H₂; bare Ru(0001); 4.54 molecules per nm²", "what_changes": "the tail", "about": "These values are gathered from the members' own records, and the series may have further members that aren't given here. A pair of members is compared in the methods that have both. The methods disagree on it if two put it in opposite orders, each by more than any stated margin, and it's otherwise too close to tell if one is within that margin. Signs are counted likewise. A percentage is null where the mean size is within the margin. Agreement between methods doesn't show that they're right.", "quantities": [{"quantity": "the energy of the equation, per molecule, in eV", "methods_and_checks": ["Plane-wave PAW DFT in VASP 6.6.1, at 0 K with no vibrations. rev-vdW-DF2 relaxed the structures, and r²SCAN+rVV10, optB88-vdW and BEEF-vdW are single points on those. These calculations missed our marks against measured monolayers, as their changes of work function are off by 69 to 87%, mostly too negative, and their energies are unchecked. A second, harder search of 55 random layers found a packing over 0.1 eV lower for 3 of them, by up to 0.3 eV (16%). It moved their changes of work function, which depend strongly on the packing, by about 0.14 eV (12%) on average, and by up to 1.6 eV."], "members": [{"member": "R = butyl", "rev-vdW-DF2": -2.07, "r²SCAN+rVV10": -2.43, "optB88-vdW": -2.27, "BEEF-vdW": -1.53}, {"member": "R = phenyl", "rev-vdW-DF2": -2.14, "r²SCAN+rVV10": -2.51, "optB88-vdW": -2.34, "BEEF-vdW": -1.53}, {"member": "R = octyl", "rev-vdW-DF2": -2.4, "r²SCAN+rVV10": -2.75, "optB88-vdW": -2.74, "BEEF-vdW": -1.78}, {"member": "R = dodecyl", "rev-vdW-DF2": -2.75, "r²SCAN+rVV10": -3.12, "optB88-vdW": -3.23, "BEEF-vdW": -1.99}, {"member": "R = octadecyl", "rev-vdW-DF2": -3.25, "r²SCAN+rVV10": -3.66, "optB88-vdW": -3.95, "BEEF-vdW": -2.34}], "agreement": {"margin": 0.1, "all methods": {"on_each_member's_sign": {"agree": 5, "disagree": 0}, "on_each_pair's_order": {"agree": 9, "disagree": 0, "too_close_to_tell": 1}}, "r²SCAN+rVV10 against rev-vdW-DF2": {"on_each_member's_sign": {"agree": 5, "disagree": 0}, "on_each_pair's_order": {"agree": 9, "disagree": 0, "too_close_to_tell": 1}, "mean_difference": -0.372, "mean_absolute_difference_as_percent_of_the_mean_size": 14.8, "mean_absolute_difference_in_changes_between_members_as_percent_of_their_mean_size": 4.4}, "optB88-vdW against rev-vdW-DF2": {"on_each_member's_sign": {"agree": 5, "disagree": 0}, "on_each_pair's_order": {"agree": 9, "disagree": 0, "too_close_to_tell": 1}, "mean_difference": -0.384, "mean_absolute_difference_as_percent_of_the_mean_size": 15.2, "mean_absolute_difference_in_changes_between_members_as_percent_of_their_mean_size": 43.1}, "BEEF-vdW against rev-vdW-DF2": {"on_each_member's_sign": {"agree": 5, "disagree": 0}, "on_each_pair's_order": {"agree": 9, "disagree": 0, "too_close_to_tell": 1}, "mean_difference": 0.688, "mean_absolute_difference_as_percent_of_the_mean_size": 27.3, "mean_absolute_difference_in_changes_between_members_as_percent_of_their_mean_size": 30.0}}}, {"quantity": "the change of work function, in eV", "methods_and_checks": ["Plane-wave PAW DFT in VASP 6.6.1, at 0 K with no vibrations. rev-vdW-DF2 relaxed the structures, and r²SCAN+rVV10, optB88-vdW and BEEF-vdW are single points on those. These calculations missed our marks against measured monolayers, as their changes of work function are off by 69 to 87%, mostly too negative, and their energies are unchecked. A second, harder search of 55 random layers found a packing over 0.1 eV lower for 3 of them, by up to 0.3 eV (16%). It moved their changes of work function, which depend strongly on the packing, by about 0.14 eV (12%) on average, and by up to 1.6 eV."], "members": [{"member": "R = butyl", "rev-vdW-DF2": -3.07, "r²SCAN+rVV10": -3.05, "optB88-vdW": -3.01, "BEEF-vdW": -2.83}, {"member": "R = phenyl", "rev-vdW-DF2": -3.04, "r²SCAN+rVV10": -3.06, "optB88-vdW": -2.99, "BEEF-vdW": -2.83}, {"member": "R = octyl", "rev-vdW-DF2": -3.04, "r²SCAN+rVV10": -3.02, "optB88-vdW": -2.98, "BEEF-vdW": -2.81}, {"member": "R = dodecyl", "rev-vdW-DF2": -3.05, "r²SCAN+rVV10": -3.03, "optB88-vdW": -3.0, "BEEF-vdW": -2.82}, {"member": "R = octadecyl", "rev-vdW-DF2": -3.02, "r²SCAN+rVV10": -2.99, "optB88-vdW": -2.97, "BEEF-vdW": -2.78}], "agreement": {"margin": 0.3, "all methods": {"on_each_member's_sign": {"agree": 5, "disagree": 0}, "on_each_pair's_order": {"agree": 0, "disagree": 0, "too_close_to_tell": 10}}, "r²SCAN+rVV10 against rev-vdW-DF2": {"on_each_member's_sign": {"agree": 5, "disagree": 0}, "on_each_pair's_order": {"agree": 0, "disagree": 0, "too_close_to_tell": 10}, "mean_difference": 0.014, "mean_absolute_difference_as_percent_of_the_mean_size": 0.7, "mean_absolute_difference_in_changes_between_members_as_percent_of_their_mean_size": null}, "optB88-vdW against rev-vdW-DF2": {"on_each_member's_sign": {"agree": 5, "disagree": 0}, "on_each_pair's_order": {"agree": 0, "disagree": 0, "too_close_to_tell": 10}, "mean_difference": 0.054, "mean_absolute_difference_as_percent_of_the_mean_size": 1.8, "mean_absolute_difference_in_changes_between_members_as_percent_of_their_mean_size": null}, "BEEF-vdW against rev-vdW-DF2": {"on_each_member's_sign": {"agree": 5, "disagree": 0}, "on_each_pair's_order": {"agree": 0, "disagree": 0, "too_close_to_tell": 10}, "mean_difference": 0.23, "mean_absolute_difference_as_percent_of_the_mean_size": 7.6, "mean_absolute_difference_in_changes_between_members_as_percent_of_their_mean_size": null}}}]}